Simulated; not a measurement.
{"film": "amorphous In–Zn oxide (In:Zn = 1:1)", "defect": "one F in place of an O", "method": "Plane-wave PAW DFT in our DFT code, at the one k-point (¼, ¼, ¼) and at the film's own fixed lattice. r²SCAN found the structures, with the middle of a smooth cutoff at 330 eV in the searches and then at 540 eV. HSE06, DD-PBE0 and HISS are single points at those structures, at 510 eV. DD-PBE0 has 1/ε∞ = 0.248 of exact exchange, by the film's calculated ε∞, and HISS is a double range-separated hybrid. An even number of electrons was relaxed without spin, and then tested for a lower magnetic state in r²SCAN, but not in the hybrids. \"HSE06, relaxed\" is no single point, but has each structure converged again in HSE06. At each charge DFT relaxed starting structures about the site. Where a first round of those gave a form of the wanted sort, with an even number of electrons, a learned potential proposed more. The lowest form of that sort was taken, which needn't be the lowest in the cell. Where hops were searched, it then settled, step by step, into any lower minimum that it reaches with its charge kept, either over less than 0.2 eV or, if that minimum is no hop away, by a way no higher than its lowest hop. The film wasn't annealed about it. At +1 it's the ion F⁻ at the chosen O's site, or within 2.5 Å of it. At −1, r²SCAN searched for a form that traps two further electrons on metals, of which one lies within 4.2 Å of that site or of the ion. Where there is none, or the level (+1/−1) lies over the conduction edge, it's a shallow donor as far as this search shows, and any such trap is at most metastable. Its starts had the ion at or beside its site, so that form and level are for an ion that has had no time to diffuse away. Parting into a neutral vacancy and a distant ion is often lower, and is estimated apart, where both were calculated. That adds the vacancy's formation energy to that of the added ion that is its cell's lowest in r²SCAN, with no interaction or barrier. Charge 0 wasn't searched, since all three traps of one electron that we tested gave it to the band in a larger cell. A hop moves the defect by over 1.5 Å, or changes which anions are bonded to each other. It keeps its charge all the way, and in r²SCAN has a barrier back of at least 0.15 eV. Ways on which the charge leaves for a band weren't aimed at, and don't count. A move of under 2.5 Å counts only if the ion both loses a metal and gains one. Changing places with an O was hardly searched. A hop may only cross the void that it's in, and leaving that can take several times as much, so the lowest doesn't show how mobile it is. Its hops were aimed at places between the film's atoms. Most leave its own site vacant, though an O may move in. Those by way of a second vacancy, which may be far lower, weren't searched. A hop's barrier is r²SCAN's highest saddle over the start, with no zero-point energy or correction for images. Where it has several, those within 0.1 eV of that one were tested too, and some lower ones, as where its prefactor is large. Its rate adds the waiting time over any of them that lengthens the wait by a quarter or more in some method. An untested one may still be the slowest. A rate is along that one way, and counts no time in any minimum but the start. A hop's end may fall further. A single hop may be undone, so these aren't the activation energies of diffusion. Rates are from harmonic transition-state theory with quantum modes and no thermal expansion, times Skodje and Truhlar's tunnelling factor for a parabolic barrier. A prefactor is one saddle's rate divided by exp(−barrier/kT), so it includes the zero-point energy, which the barrier leaves out. Every method's rate has r²SCAN's prefactor, in which any other mode within 15 cm⁻¹ of zero counts as 15. A hop is a site's lowest of its sort in r²SCAN, even where the defect would sooner ionise. A site has no value where none of that sort was converged, and may have none where its search suggests a lower one, so those that have one needn't be typical. Nor has it one in a method in which the hop is shallow, with a filled level at its start or a counted saddle over the conduction edge or within 0.3 eV of it. Of a site's hops that end with the same sort of bonds among anions, only the lowest counts, and none does where a lower way was left unjoined. Two sites that lead to one form and hop count once. Each quantity is over the sites that have it in all the methods shown, if there are at least four, and a method that lacks over a fifth of its sites isn't shown. Any groups are by the metals about the defect's anion at the start.", "film's_making": "The film is modelled by 7 cubic, periodic and stoichiometric cells of 162 atoms, with no surface and no hydrogen of their own. A learned potential cooled each from a melt, at 10 K/ps from 1,900 to 700 K, at no pressure. 5 more of this film's cells were dropped for beginning to crystallise. r²SCAN relaxed the cells to zero pressure, though a cube keeps a shear stress of about 1 GPa, and aged them: it put a vacancy (neutral, and +2) or a proton at each O, or a hydride beside each metal atom, relaxed, undid that and relaxed again, and kept any form that was over 0.04 eV lower with no O–O or metal–metal bond. A wider search can still find lower ones. A sputtered or ALD film isn't made so, and its structure may differ.", "known_errors": {"hops": "At 14 sites of seven such defects in two compositions, r²SCAN's search was repeated with about twice the starts and paths. Two, of F and Cl in an O's place, found lower starts and hadn't ended. Of the others' 14 lowest barriers, eight stayed within 0.05 eV, and six fell, by 3 to 23%, so a lower hop is often missed. Converged again in cells four times as large, in r²SCAN at the lower cutoff, 13 barriers moved by 0.06 eV (root mean square; 4% of their mean), and one of them by about 20%. Another, which moves 26 atoms, didn't converge there. At the same structures, 94 r²SCAN barriers, none of them O₂'s, differed in VASP by 0.05 eV (root mean square; 4% of their mean), and the oxide ion's by 9%. Against the RPA at the same structures, 131 barriers of F, Cl, N₂ and the oxide ion differed by 8% in r²SCAN, 4% in HSE06, 5% in DD-PBE0 and 14% in HISS (root mean squares, over their mean of 1.3 eV). These defects' prefactors weren't tested, and nor was the harmonic approximation."}, "lab_check": {"hops": "We know of no measured barrier or rate that is surely this defect's, so these values are unchecked."}, "density_g/cm³": 6.32, "sites": "14 in 7 cells, each an O that was chosen at random, apart from its cell's others", "of_which_are_in_a_lower_form_of_their_cell,_to_which_the_defect_led,_and_needn't_be_typical": 1, "sites_at_which_a_hop_was_found,_by_charge": {"+1": 14}, "the barrier of the lowest hop found at charge +1 (F moves to another place), in eV": {"sites": 10, "mean": {"r²SCAN": 1.5, "HSE06": 1.58, "DD-PBE0": 1.58, "HISS": 1.75, "HSE06, relaxed": 1.58}, "standard_deviation": {"r²SCAN": 0.34, "HSE06": 0.38, "DD-PBE0": 0.38, "HISS": 0.47, "HSE06, relaxed": 0.37}, "least": {"r²SCAN": 0.86, "HSE06": 0.86, "DD-PBE0": 0.87, "HISS": 0.87, "HSE06, relaxed": 0.87}, "most": {"r²SCAN": 2.01, "HSE06": 2.03, "DD-PBE0": 2.03, "HISS": 2.45, "HSE06, relaxed": 2.02}, "note": "Those that have it needn't be typical."}, "log10 of the rate per second of the lowest hop found at charge +1 (F moves to another place), at 100 °C": {"sites": 8, "mean": {"r²SCAN": -7.1, "HSE06": -7.8, "DD-PBE0": -7.9, "HISS": -9.6, "HSE06, relaxed": -7.8}, "standard_deviation": {"r²SCAN": 4.5, "HSE06": 4.9, "DD-PBE0": 4.9, "HISS": 5.6, "HSE06, relaxed": 4.8}}, "log10 of the rate per second of the lowest hop found at charge +1 (F moves to another place), at 250 °C": {"sites": 8, "mean": {"r²SCAN": -1.3, "HSE06": -1.8, "DD-PBE0": -1.8, "HISS": -3.1, "HSE06, relaxed": -1.8}, "standard_deviation": {"r²SCAN": 3.1, "HSE06": 3.4, "DD-PBE0": 3.4, "HISS": 3.9, "HSE06, relaxed": 3.3}}, "log10 of the rate per second of the lowest hop found at charge +1 (F moves to another place), at 400 °C": {"sites": 8, "mean": {"r²SCAN": 1.9, "HSE06": 1.5, "DD-PBE0": 1.5, "HISS": 0.6, "HSE06, relaxed": 1.5}, "standard_deviation": {"r²SCAN": 2.4, "HSE06": 2.6, "DD-PBE0": 2.6, "HISS": 3.0, "HSE06, relaxed": 2.5}}}